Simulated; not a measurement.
{"formula": "LaPt4In4", "space_group": "P6_3/mmc", "property": "plasma frequency and Fermi velocity", "method": {"name": "r²SCAN", "program": "The DFT code and BoltzTraP2 26.3.1", "known_error": "In our tests on 28 metals, its plasma frequencies missed the measured ones by 13% in the median and were mostly too high, most of all in the magnets Fe and FeSn, at 1.7 and 2.6 times the measured."}, "notes": ["BoltzTraP2 interpolated the bands from 320 irreducible k-points. The sums over the Fermi surface are at 300 K, without spin–orbit coupling. The plasma frequency is Drude's, unscreened. All electrons are taken to have one mean free path λ, which isn't calculated. Correlations that make electrons heavier are left out."], "values": {"plasma_frequency_eV": 4.88, "rms_fermi_velocity_1e5_m_per_s": 7.49, "resistivity_times_mean_free_path_1e-16_ohm_m2": 16.0, "lowest_plasma_frequency_eV": 3.14, "highest_plasma_frequency_eV": 5.55, "resistivity_times_mean_free_path_along_best_axis_1e-16_ohm_m2": 12.5, "resistivity_times_mean_free_path_along_worst_axis_1e-16_ohm_m2": 36.6}, "structure": {"cell": {"a": 4.623, "c": 20.426}, "sites": [["La", "2c", "1/3", "2/3", 0.25], ["Pt", "4f", "1/3", "2/3", 0.0909], ["Pt", "4f", "1/3", "2/3", 0.6773], ["In", "4e", 0, 0, 0.1362], ["In", "4f", "1/3", "2/3", 0.5419]], "relaxed_in": "r²SCAN", "starting_structure": "a guess, made by putting other elements into another crystal's structure, and relaxing or resizing it with learned potentials"}, "ground_state": {"method": "r²SCAN", "program": "dft", "energy_above_hull_meV_per_atom": 25, "magnetic_order": "none"}, "notes_on_the_results": {"notes": ["The plasma frequency is 5.55 eV in the ab plane and 3.14 along c, with a root mean square of 4.88. On their own k-mesh, these sums have 0.34 states per eV and atom at the Fermi level.", "The resistivity times λ is 12.5 × 10⁻¹⁶ Ω m² in the ab plane and 36.6 along c, with a harmonic mean of 16.0."]}, "run_times": {"this_property": ["r²SCAN single point with band energies, 7 runs (18 atoms, 162 k-points): from 8 s (bands at 28 k-points) to 74 s (bands at 320 k-points) on 16 vCPUs, summing to 4.5 min.", "BoltzTraP2, band interpolation and Boltzmann transport, 4 runs (18 atoms, 10 bands): from 6 s (72 irreducible k-points) to 7 s (320 irreducible k-points) on 4 vCPUs (Intel Xeon), summing to 27 s.", "Together these used 75 vCPU-minutes."]}}